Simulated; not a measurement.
{"formula": "VPd6Ag5", "space_group": "Cmmm", "property": "orbital make-up of the electronic states", "method": {"name": "r²SCAN, with Löwdin's projections of the states", "program": "our DFT code", "known_error": "In our tests on 61 crystals, our DFT code and VASP agreed within 0.05 eV on a centre and 1 point on a share nine times in ten, but another choice of orbitals often changes a share by 10 to 60% of itself, and typically moves a centre by 0.1 eV, or by 0.3 for an early metal's d and 0.7 for a metal's p."}, "notes": ["Our DFT code projects the states on free atoms' orbitals, made orthogonal by Löwdin's method, and our own script averages over energy, so counts and shares are approximate.", "The remaining notes are on the crystal's structure and ground state.", "r²SCAN can give a metal moments that are too large, or that the real one lacks, and can choose the wrong order."], "caution": "The crystal's structure or ground state is in some doubt; see the notes after the results.", "structure": {"cell": {"a": 4.063, "b": 12.19, "c": 7.646}, "sites": [["V", "2a", 0, 0, 0], ["Pd", "4l", 0, 0.5, 0.2334], ["Pd", "8n", 0, 0.1618, 0.2439], ["Ag", "2d", 0, 0, 0.5], ["Ag", "4i", 0, 0.3303, 0], ["Ag", "4j", 0, 0.3344, 0.5]], "relaxed_in": "r²SCAN", "starting_structure": "a guess, made by putting other elements into a known structure and scaling its cell"}, "values": {"filled_shells": null, "shares_at_the_fermi_level_percent": null}, "ground_state": {"method": "r²SCAN", "program": "our DFT code", "energy_above_hull_meV_per_atom": 46, "magnetic_order": "antiferromagnetic", "kind_of_order_is_decided_in_this_method": false}, "notes_on_the_results": {"notes": ["A run for this analysis departs from the ground state's: a moment differs by 0.17 μB. So one of the two isn't converged, or they are in different states. For that reason its figures, which follow, don't count as the crystal's values. Filled states per atom, of the shells that this analysis covers, with their centre, and in brackets their mean energies around the 10% and the 90% mark: V 3d, 3.6 electrons at −2.01 eV (−4.46 to −0.20); Pd 4d, 9.4 electrons at −2.38 eV (−4.71 to −0.91); Ag 4d, 9.8 electrons at −4.45 eV (−5.59 to −2.26). Energies are from the Fermi level, and states are counted down to −12 eV, or −17 for V 3d. A shell may have gaps between its marks, and a little weight in a distant band can pull either one far out.", "A run for this analysis departs from the ground state's: a moment differs by 0.17 μB. So one of the two isn't converged, or they are in different states. For that reason its figures, which follow, don't count as the crystal's values. States at the Fermi level, per eV and per atom of each element: V 3d 1.622, Pd 4d 0.350 and Ag 4d 0.056. So the states there are 31% V 3d, 40% Pd 4d, 5% Ag 4d and 23% in other orbitals. All the states, of both spins, per eV and atom: 0.435 at the Fermi level. Below it they average 0.584 over 0.3 eV and 1.168 over 1.5 eV, and above it 0.423 and 0.446. Within 1.5 eV of the Fermi level, and averaged over about 0.1 eV, that density is highest (2.08) at −1.40 eV. It is lowest (0.30) at +1.05 eV.", "The remaining notes are on the crystal's structure and ground state.", "The magnetic order is undecided, since the states that were compared may fill their orbitals differently."]}, "run_times": {"this_property": ["Our DFT code, r²SCAN single point with density of states, 2 runs (24 atoms, 864-point k-mesh for the density of states, spin-polarised): 4.2 min (135 k-points) and 7.3 min (455 k-points) on 16 vCPUs (Intel Xeon)."]}}